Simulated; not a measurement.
{"formula": "AcH(CN2)", "space_group": "P2_1/m", "property": "orbital make-up of the electronic states", "method": {"name": "r²SCAN, with Löwdin's projections of the states", "program": "our DFT code", "known_error": "In our tests on 61 crystals, our DFT code and VASP agreed within 0.05 eV on a centre and 1 point on a share nine times in ten, but another choice of orbitals often changes a share by 10 to 60% of itself, and typically moves a centre by 0.1 eV, or by 0.3 for an early metal's d and 0.7 for a metal's p."}, "notes": ["Our DFT code projects the states on free atoms' orbitals, made orthogonal by Löwdin's method, and our own script averages over energy, so counts and shares are approximate.", "A shell's centre is the mean energy of the middle 80% of its filled states, over all its element's atoms, and its marks are the means around their 10% and 90% points. Its count includes its share of the bonds, so a formally empty shell has one too.", "What a shell has below the lowest energy that is counted, as in the 2s bands of N, O and F, is left out, so its count can be short.", "Energies are from the valence-band top, and states are counted down to −12 eV. A shell may have gaps between its marks, so its centre is a mean and needn't be a level. Weight in a distant band can pull a mark far out, and the centre too.", "The shares of the highest filled and the lowest empty state are means over any states that are degenerate with them. Those within 0.3 eV can differ, since a flatter band nearby can outweigh that state.", "The rest of the states lies in shells that aren't named, such as most elements' outer s, or in no orbital, as between the atoms. Most metals' empty p shells aren't projected on, so their neighbours' counts and shares take in part of that weight.", "The d shell of Ac is wide enough to take in part of the neighbours' states, so its weight in the filled states can be too high.", "The f shell of Ac is empty in the free atom, so its count is mixed in from other states, and its weight in the filled states depends much on the projection.", "r²SCAN puts the empty f levels of Ac too low, so their share of the lowest empty states can be too high.", "The values leave out spin–orbit coupling.", "The remaining notes are on the crystal's structure and ground state.", "The gap in r²SCAN is typically 20 to 30% too narrow, by our tests."], "values": {"filled_shells": {"Ac 6d": {"electrons_per_atom": 1.3, "centre_eV": -2.6, "lower_mark_eV": -5.7, "upper_mark_eV": -0.4}, "Ac 5f": {"electrons_per_atom": 0.4, "centre_eV": -2.24, "lower_mark_eV": -5.4, "upper_mark_eV": -0.3}, "C 2p": {"electrons_per_atom": 1.9, "centre_eV": -4.77, "lower_mark_eV": -5.3, "upper_mark_eV": -4.3}, "N 2p": {"electrons_per_atom": 3.8, "centre_eV": -3.11, "lower_mark_eV": -5.6, "upper_mark_eV": -0.5}, "H 1s": {"electrons_per_atom": 1.1, "centre_eV": -0.98, "lower_mark_eV": -2.1, "upper_mark_eV": -0.2}}, "shares_within_0.3_eV_of_the_valence_band_top_percent": {"N 2p": 47, "H 1s": 30, "Ac 6d": 12, "Ac 5f": 5, "C 2p": 1, "the rest": 5}, "shares_within_0.3_eV_of_the_conduction_band_bottom_percent": {"Ac 6d": 57, "C 2p": 18, "N 2p": 9, "Ac 5f": 9, "H 1s": 1, "the rest": 6}, "shares_of_the_highest_filled_state_percent": {"N 2p": 61, "H 1s": 23, "Ac 5f": 6, "Ac 6d": 6, "the rest": 4}, "shares_of_the_lowest_empty_state_percent": {"Ac 6d": 55, "C 2p": 20, "N 2p": 11, "Ac 5f": 10, "the rest": 4}}, "structure": {"cell": {"a": 5.515, "b": 4.065, "c": 6.645, "beta": 104}, "sites": [["Ac", "2e", 0.1858, 0.25, 0.2997], ["C", "2e", 0.3315, 0.25, 0.8055], ["N", "2e", 0.1572, 0.25, 0.8905], ["N", "2e", 0.4996, 0.25, 0.713], ["H", "2e", 0.857, 0.25, 0.4883]], "relaxed_in": "r²SCAN", "starting_structure": "a guess, made by putting other elements into another crystal's structure, and relaxing or resizing it with learned potentials"}, "ground_state": {"method": "r²SCAN", "program": "our DFT code", "energy_above_hull_meV_per_atom": 0, "magnetic_order": "none"}, "run_times": {"this_property": ["Our DFT code, r²SCAN single point with density of states (10 atoms, 120 k-points, 1,386-point k-mesh for the density of states): 23 s on 16 vCPUs (Intel Xeon)."]}}